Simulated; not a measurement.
{"property": "how strain changes a point defect's energies", "host": "polar orthorhombic HfO2", "formula": "HfO2", "defect": "N on a site of O paired with Ti on a site of Hf", "symbol": "N_O–Ti_Hf", "method": "Plane-wave PAW DFT, in a supercell of 144 sites with one k-point away from Γ, Gaussian smearing of 0.01 eV and no symmetry, at 0 K and without vibrations, dispersion or spin–orbit coupling. Each charge starts from its own lowest site, structure and spin, which a search of many sites, rebonded shapes and random moves had found in r²SCAN and HSE06, without strain and with an older build. HSE06 relaxed the atoms to 0.005 eV/Å without strain, and to 0.01 at each strain of the series. DD-r²SCAN and r²SCAN each moved the atoms again, without strain. Each method has its own lattice and elastic constants, and its cutoff's middle is 510 eV in HSE06, 570 eV in DD-r²SCAN and 570 eV in r²SCAN. DD-r²SCAN is a dielectric-dependent global hybrid on r²SCAN, whose 21.2% of exact exchange is the inverse of r²SCAN's optical permittivity. Each relaxed cell was searched for lower electronic states. A strained one starts from the unstrained structure and magnetic order, so another form may come lower under strain. Dipoles come from the stress less the perfect supercell's, averaged over the defect's own symmetry. Charged formation energies have Kumagai and Oba's correction, with r²SCAN's static permittivity and its slope in the strain. Their dipoles take the band edge's own slope, in place of the program's estimated offset.", "known_error": "Against measurements, and as a share of their mean size, HSE06 missed the volumes of 12 dopants in Si, Ge, GaAs and diamond by 20% on average, the pressure shifts of 16 levels in Si, Ge, GaAs and InP by 19%, and the traceless dipoles of 6 defects in Si and diamond by 26%, with every clear sign right. Most of those levels' shifts are largely the band's own. No other host was checked, and so no oxide or nitride.", "definitions": "Strain and stress are positive in tension. The conventional cell's a lies along x and its b in the plane of x and y, and tensors are listed as xx, yy, zz, yz, xz and xy. The elastic dipole is minus the formation energy's slope in the strain, with the atoms' chemical potentials fixed. The relaxation volume is that energy's slope in the pressure, where 1 Å³ is 6.24 meV/GPa. It's the crystal's change of volume at a fixed number of sites. An atom's listed neighbours are only its nearest, and may leave out bonds that are over about a tenth longer. A charged defect's values depend on where its electrons go, and have the Fermi level tied to the valence band's top unless they name the conduction band. Where a strain splits either edge, dipoles and slopes take its mean, while the series takes the highest valence state and the lowest conduction one. Under biaxial strain the crystal is a film on the named plane with a free face, and under uniaxial stress a bar along the named direction with free sides, both by linear elasticity. The values hold only for the printed form and its copies under the host's symmetry. Any form on an unlike site or along an unlike bond wasn't strained, though it can lie close in energy and have slopes of the other sign.", "notes": ["By the search it can also take the charge -6, -5, -3, -2 and +5, at which it wasn't strained."], "host_crystal": {"space_group": "Pca2_1", "a_b_c_Å": {"HSE06": [5.245, 5.034, 5.061], "DD-r²SCAN": [5.226, 5.017, 5.043], "r²SCAN": [5.246, 5.03, 5.059]}, "volume_per_atom_Å3": {"HSE06": 11.14, "DD-r²SCAN": 11.02, "r²SCAN": 11.12}, "bulk_modulus_GPa": {"HSE06": 222, "DD-r²SCAN": 235, "r²SCAN": 223}, "elastic_constants_in_HSE06_GPa": {"C11": 384, "C12": 146, "C13": 108, "C22": 425, "C23": 134, "C33": 416, "C44": 100, "C55": 93, "C66": 137}, "band_gap_eV": {"HSE06": 6.09, "DD-r²SCAN": 6.9, "r²SCAN": 4.94}, "gap_under_pressure_meV_per_GPa": {"HSE06": 8.8, "DD-r²SCAN": 11.3, "r²SCAN": 11.1}, "dipole_to_add_per_unit_charge_for_the_conduction_band_in_HSE06_eV": [-0.1, 2.9, 3.4, 0.0, 0.0, 0.0]}, "states": [{"charge": 3, "net_spin_μB": 0, "structure_in_HSE06": {"point_group_within_0.1_Å": "1", "in_words": "One Ti has 5 O at 1.89 to 2.02 Å, 1 N at 1.97 Å and 1 O at 2.25 Å, and lies 0.42 Å from a site of Hf, which in the perfect crystal has 7 neighbours at a mean 2.15 Å. One N lies between the sites, with 2 O at 1.42 Å and 1 Ti at 1.97 Å. A site of O, which in the perfect crystal has 3 neighbours at a mean 2.10 Å, is empty, with 2 Hf at 2.20 to 2.35 Å and 1 Ti at 2.42 Å from its middle. The host's other largest moves are O by 0.63 Å and O by 0.31 Å.", "nearest_atoms_Å": ["N 0.06 -0.65 0.35", "Ti -0.94 1.03 0.19", "O -1.17 -0.84 -0.33", "O -0.31 -0.48 1.72", "O -2.21 1.64 1.46", "O 0.21 1.86 -1.09", "O -2.41 1.60 -1.05", "O 0.35 1.97 1.42", "Hf 1.82 -2.21 0.27", "Hf 1.50 0.73 -2.50"]}, "Bader_charges_and_volumes_in_HSE06": "Ti +2.33 e and 6.9 Å³; N -0.21 e and 9.6 Å³; the perfect host's Hf +2.78 e and 9.7 Å³; the perfect host's O -1.39 e and 11.9 Å³", "elastic_dipole_eV": {"HSE06": [2.9, 0.0, 2.5, -5.2, -4.7, 1.5], "DD-r²SCAN": [1.8, -0.6, 2.0, -5.4, -4.8, 1.2], "r²SCAN": [2.5, 0.5, 2.5, -5.0, -4.6, 1.1]}, "relaxation_volume_Å3": {"HSE06": 1.4, "DD-r²SCAN": 0.8, "r²SCAN": 1.4}, "relaxation_volume_with_the_Fermi_level_at_the_conduction_band_Å3": {"HSE06": 5.6, "DD-r²SCAN": 6.2, "r²SCAN": 6.7}, "slopes_of_the_formation_energy": {"meV_per_%_of_biaxial_strain": {"(0 0 1)": {"HSE06": -14, "DD-r²SCAN": 0, "r²SCAN": -15}}, "meV_per_%_of_strain_under_uniaxial_stress": {"[1 0 0]": {"HSE06": -24, "DD-r²SCAN": -17, "r²SCAN": -19}}}}, {"charge": 1, "net_spin_μB": 0, "structure_in_HSE06": {"point_group_within_0.1_Å": "1", "in_words": "One Ti has 4 O at 1.91 to 2.00 Å, 1 N at 2.06 Å and 2 O at 2.17 to 2.18 Å, and lies 0.29 Å from a site of Hf, which in the perfect crystal has 7 neighbours at a mean 2.15 Å. One N has 1 O at 1.48 Å, 1 Ti at 2.06 Å and 2 Hf at 2.19 to 2.29 Å, and lies 0.36 Å from a site of O, which in the perfect crystal has 3 neighbours at a mean 2.10 Å. The host's other largest moves are O by 0.89 Å.", "nearest_atoms_Å": ["N 0.67 -0.68 -0.38", "Ti -0.66 0.68 0.40", "O -0.77 -0.99 -0.50", "O -2.05 1.42 1.58", "O 0.30 1.81 -0.90", "O 0.52 1.80 1.57", "O -2.25 1.37 -0.91", "Hf 1.90 -2.34 0.34", "O -0.24 -0.50 2.18", "Hf 1.51 0.41 -2.22"]}, "Bader_charges_and_volumes_in_HSE06": "Ti +2.37 e and 7.1 Å³; N -0.95 e and 11.6 Å³", "elastic_dipole_eV": {"HSE06": [-4.5, -1.0, 1.3, -1.2, -2.7, 1.0], "DD-r²SCAN": [-5.5, -1.3, 1.2, -1.1, -2.7, 0.8], "r²SCAN": [-4.6, -0.5, 1.7, -1.1, -2.7, 0.6]}, "relaxation_volume_Å3": {"HSE06": -1.1, "DD-r²SCAN": -1.3, "r²SCAN": -0.9}, "relaxation_volume_with_the_Fermi_level_at_the_conduction_band_Å3": {"HSE06": 0.3, "DD-r²SCAN": 0.5, "r²SCAN": 0.9}, "slopes_of_the_formation_energy": {"meV_per_%_of_biaxial_strain": {"(0 0 1)": {"HSE06": 62, "DD-r²SCAN": 75, "r²SCAN": 62}}, "meV_per_%_of_strain_under_uniaxial_stress": {"[1 0 0]": {"HSE06": 44, "DD-r²SCAN": 53, "r²SCAN": 48}}}}, {"charge": -1, "net_spin_μB": 0, "structure_in_HSE06": {"point_group_within_0.1_Å": "1", "in_words": "One Ti has 1 N at 1.86 Å and 6 O at 1.95 to 2.39 Å, and lies 0.15 Å from a site of Hf, which in the perfect crystal has 7 neighbours at a mean 2.15 Å. One N has 1 Ti at 1.86 Å and 3 Hf at 2.15 to 2.26 Å, and lies on a site of O, which in the perfect crystal has 4 neighbours at a mean 2.18 Å.", "nearest_atoms_Å": ["N 0.64 0.43 0.53", "Ti -0.63 -0.44 -0.52", "O 0.16 -2.04 -1.31", "O -1.24 -1.48 1.11", "O -1.67 0.83 -1.86", "Hf -0.35 1.82 1.83", "O -1.95 0.86 0.62", "Hf 1.90 1.83 -0.66", "Hf 2.24 -0.46 1.85", "O -2.46 -1.50 -1.39", "O 0.94 0.57 -2.01"]}, "Bader_charges_and_volumes_in_HSE06": "Ti +2.35 e and 7.3 Å³; N -1.63 e and 12.6 Å³", "elastic_dipole_eV": {"HSE06": [-2.2, -1.8, -0.9, -2.0, -1.4, 1.9], "DD-r²SCAN": [-2.8, -1.9, -0.9, -2.0, -1.2, 1.9], "r²SCAN": [-2.6, -1.7, -0.7, -1.7, -1.1, 1.8]}, "relaxation_volume_Å3": {"HSE06": -1.2, "DD-r²SCAN": -1.3, "r²SCAN": -1.2}, "relaxation_volume_with_the_Fermi_level_at_the_conduction_band_Å3": {"HSE06": -2.6, "DD-r²SCAN": -3.1, "r²SCAN": -3.0}, "slopes_of_the_formation_energy": {"meV_per_%_of_biaxial_strain": {"(0 0 1)": {"HSE06": 35, "DD-r²SCAN": 42, "r²SCAN": 39}}, "meV_per_%_of_strain_under_uniaxial_stress": {"[1 0 0]": {"HSE06": 15, "DD-r²SCAN": 21, "r²SCAN": 20}}}}], "levels": [{"transition": "(+3/+1)", "above_the_valence_band_eV": {"HSE06": 1.97, "DD-r²SCAN": 2.27, "r²SCAN": 1.1}, "growth_of_its_distance_from_the_valence_band_meV_per_GPa": {"HSE06": -8, "DD-r²SCAN": -6, "r²SCAN": -7}, "growth_of_its_distance_from_the_conduction_band_meV_per_GPa": {"HSE06": 17, "DD-r²SCAN": 18, "r²SCAN": 18}}, {"transition": "(+1/-1)", "notes": ["These charges' lowest forms are different centres, on unlike sites, along unlike axes or with their parts exchanged. So this level and its shifts hold only if the defect can move from one to the other."], "above_the_valence_band_eV": {"HSE06": 2.13, "DD-r²SCAN": 2.45, "r²SCAN": 1.26}, "growth_of_its_distance_from_the_valence_band_meV_per_GPa": {"HSE06": 0, "DD-r²SCAN": 0, "r²SCAN": -1}, "growth_of_its_distance_from_the_conduction_band_meV_per_GPa": {"HSE06": 9, "DD-r²SCAN": 11, "r²SCAN": 12}}], "agreement_of_the_methods": "Each of the defect's volumes and slopes has 3 methods. Of the 15 that aren't close to zero, they agree on every sign, and their range is a median 18% of the largest size. They agree on the order of the charges' volumes.", "series_in_HSE06": {"hydrostatic_pressure": {"volume_change_%": [-1.5, 0.0, 1.5], "pressure_GPa": [3.48, 0.0, -3.15], "band_gap_eV": [6.121, 6.085, 6.062], "charge_+3": {"change_in_formation_energy_meV": [17, 0, -41], "the_same_at_the_conduction_band_meV": [124, 0, -111], "mean_distance_from_Ti_to_its_5_nearest_O_Å": [1.95, 1.957, 1.964], "mean_distance_from_N_to_its_2_nearest_O_Å": [1.419, 1.42, 1.421]}, "charge_+1": {"change_in_formation_energy_meV": [-30, 0, 13], "the_same_at_the_conduction_band_meV": [6, 0, -10], "mean_distance_from_Ti_to_its_4_nearest_O_Å": [1.96, 1.961, 1.96], "mean_distance_from_N_to_its_1_nearest_O_Å": [1.477, 1.475, 1.473]}, "charge_-1": {"change_in_formation_energy_meV": [-32, 0, 15], "mean_distance_from_Ti_to_its_1_nearest_N_Å": [1.865, 1.862, 1.859], "mean_distance_from_N_to_its_1_nearest_Ti_Å": [1.865, 1.862, 1.859]}, "(+3/+1)_above_the_valence_band_eV": [1.945, 1.969, 1.996], "(+1/-1)_between_different_centres_above_the_valence_band_eV": [2.13, 2.131, 2.132]}, "biaxial_strain_on_(0 0 1)": {"strain_%": [-2.0, -1.0, 0.0, 1.0, 2.0], "stress_GPa": [-10.51, -5.04, 0.0, 4.52, 8.34], "volume_change_per_unit_strain": 1.42, "band_gap_eV": [6.093, 6.098, 6.085, 6.081, 6.102], "rise_of_the_valence_top_beyond_its_mean_slope_meV": [17, -2, 0, -3, -18], "charge_+3": {"change_in_formation_energy_meV": [45, 0, 0, -30, -102], "the_same_at_the_conduction_band_meV": [68, 38, 0, -44, -52], "mean_distance_from_Ti_to_its_5_nearest_O_Å": [1.942, 1.95, 1.957, 1.965, 1.972], "mean_distance_from_N_to_its_2_nearest_O_Å": [1.418, 1.419, 1.42, 1.421, 1.422]}, "charge_+1": {"change_in_formation_energy_meV": [-146, -74, 0, 48, 56], "the_same_at_the_conduction_band_meV": [-139, -61, 0, 44, 73], "mean_distance_from_Ti_to_its_4_nearest_O_Å": [1.96, 1.961, 1.961, 1.958, 1.951], "mean_distance_from_N_to_its_1_nearest_O_Å": [1.479, 1.477, 1.475, 1.473, 1.472]}, "charge_-1": {"change_in_formation_energy_meV": [-150, -50, 0, 16, -7], "mean_distance_from_Ti_to_its_1_nearest_N_Å": [1.877, 1.87, 1.862, 1.856, 1.852], "mean_distance_from_N_to_its_1_nearest_Ti_Å": [1.877, 1.87, 1.862, 1.856, 1.852]}, "(+3/+1)_above_the_valence_band_eV": [1.873, 1.932, 1.969, 2.008, 2.048], "(+1/-1)_between_different_centres_above_the_valence_band_eV": [2.129, 2.143, 2.131, 2.115, 2.099]}, "uniaxial_stress_along_[1 0 0]": {"strain_%": [-1.0, 0.0, 1.0], "stress_GPa": [-3.36, 0.0, 3.11], "volume_change_per_unit_strain": 0.54, "band_gap_eV": [6.071, 6.085, 6.102], "charge_+3": {"change_in_formation_energy_meV": [21, 0, -28], "the_same_at_the_conduction_band_meV": [-22, 0, 22], "mean_distance_from_Ti_to_its_5_nearest_O_Å": [1.954, 1.957, 1.96], "mean_distance_from_N_to_its_2_nearest_O_Å": [1.42, 1.42, 1.42]}, "charge_+1": {"change_in_formation_energy_meV": [-49, 0, 38], "the_same_at_the_conduction_band_meV": [-64, 0, 55], "mean_distance_from_Ti_to_its_4_nearest_O_Å": [1.964, 1.961, 1.956], "mean_distance_from_N_to_its_1_nearest_O_Å": [1.477, 1.475, 1.473]}, "charge_-1": {"change_in_formation_energy_meV": [-22, 0, 7], "mean_distance_from_Ti_to_its_1_nearest_N_Å": [1.866, 1.862, 1.858], "mean_distance_from_N_to_its_1_nearest_Ti_Å": [1.866, 1.862, 1.858]}, "(+3/+1)_above_the_valence_band_eV": [1.934, 1.969, 2.002], "(+1/-1)_between_different_centres_above_the_valence_band_eV": [2.145, 2.131, 2.116]}}, "run_times": ["HSE06 relaxation and search for lower states of the perfect supercell, in the DFT code (144 atoms): 43 s on one H200.", "HSE06 relaxation and search for lower states, in the DFT code, 3 runs (144 atoms): 44 to 61 s each on one H100.", "HSE06 relaxations and searches for lower states under strain of the perfect supercell, in the DFT code, 3 runs (144 atoms): 71 to 142 s each on one H200.", "HSE06 relaxations and searches for lower states under strain, in the DFT code, 3 runs (144 atoms): 296 to 308 s each on one H100.", "DD-r²SCAN relaxation and search for lower states of the perfect supercell, in the DFT code (144 atoms): 57 s on one H100.", "DD-r²SCAN relaxation and search for lower states, in the DFT code, 3 runs (144 atoms): 58 to 67 s each on one H100.", "r²SCAN relaxation and search for lower states of the perfect supercell, in the DFT code (144 atoms): 171 s on 16 vCPUs (AMD EPYC).", "r²SCAN relaxation and search for lower states, in the DFT code, 3 runs (144 atoms): 201 to 236 s each on 16 vCPUs (AMD EPYC, Intel Xeon)."]}